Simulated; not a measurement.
{"series": "Adsorption of the hydrides of C, N, O and F on amorphous HfO₂ with 6.7 F per nm²", "what_changes": "the element", "about": "These values are gathered from the members' own records, and the series may have further members that aren't given here. A pair of members is compared in the methods that have both. The methods disagree on it if two put it in opposite orders, each by more than any stated margin, and it's otherwise too close to tell if one is within that margin. Signs are counted likewise. A percentage is null where the mean size is within the margin. Agreement between methods doesn't show that they're right.", "quantities": [{"quantity": "adsorption energy, in eV", "methods_and_checks": ["Plane-wave PAW DFT, with one adsorbate in a periodic slab's cell. A learned potential proposed the poses, r²SCAN+rVV10 relaxed the best, and the other functionals took its lowest structure, which they relaxed again on metals and left as it was elsewhere, so another form may be lower in them. Each value is for the lowest structure found in which the adsorbate stays whole, counted from the clean slab and the free adsorbate, and is negative for binding. A member that reacted in every start, or in effect in its lowest structure, is missing. Reactions weren't searched for and no barrier was calculated, so a member with no remark on a lower product may be only metastable too. Members can also differ in their cell, as each one's coverage shows, and unlike surfaces in their slab's thickness and in how fully they're ended."], "members": [{"member": "CH4", "note": "0.8 per nm²; H partly bonded to the surface's Hf at 2.72 Å, reaching below the outermost atoms; counted from a metastable form of the clean slab; its class is unchecked against measurements", "r²SCAN+rVV10": -0.31, "rev-vdW-DF2": -0.23, "RPBE-D3": -0.27, "HSE06-D3": -0.33, "ωB97M-V": -0.32}, {"member": "NH3", "note": "0.8 per nm²; N bonded to the surface's Hf at 2.33 Å, hydrogen-bonded, with 1 Hf–F bond of the slab opened; counted from a metastable form of the clean slab; its class is unchecked against measurements", "r²SCAN+rVV10": -1.63, "rev-vdW-DF2": -1.47, "RPBE-D3": -1.43, "HSE06-D3": -1.61, "ωB97M-V": -1.58}, {"member": "H2O", "note": "0.8 per nm²; O bonded to the surface's Hf at 2.25 Å, hydrogen-bonded, with 1 Hf–F bond of the slab opened, reaching below the outermost atoms; counted from a metastable form of the clean slab; its class is unchecked against measurements", "r²SCAN+rVV10": -1.36, "rev-vdW-DF2": -1.19, "RPBE-D3": -1.08, "HSE06-D3": -1.32, "ωB97M-V": -1.29}, {"member": "HF", "note": "0.8 per nm²; F bonded to the surface's Hf at 2.19 Å, hydrogen-bonded, with 1 Hf–F bond of the slab opened, reaching below the outermost atoms; counted from a metastable form of the clean slab; the search also met a lower product of a reaction, at -1.53 eV in r²SCAN+rVV10; its class is unchecked against measurements", "r²SCAN+rVV10": -1.16, "rev-vdW-DF2": -0.99, "RPBE-D3": -0.84, "HSE06-D3": -1.06, "ωB97M-V": -1.03}], "agreement": {"margin": 0.05, "all methods": {"on_each_member's_sign": {"agree": 4, "disagree": 0}, "on_each_pair's_order": {"agree": 6, "disagree": 0}}, "rev-vdW-DF2 against r²SCAN+rVV10": {"on_each_member's_sign": {"agree": 4, "disagree": 0}, "on_each_pair's_order": {"agree": 6, "disagree": 0}, "mean_difference": 0.145, "mean_absolute_difference_as_percent_of_the_mean_size": 13.0, "mean_absolute_difference_in_changes_between_members_as_percent_of_their_mean_size": 6.7}, "RPBE-D3 against r²SCAN+rVV10": {"on_each_member's_sign": {"agree": 4, "disagree": 0}, "on_each_pair's_order": {"agree": 6, "disagree": 0}, "mean_difference": 0.21, "mean_absolute_difference_as_percent_of_the_mean_size": 18.8, "mean_absolute_difference_in_changes_between_members_as_percent_of_their_mean_size": 22.1}, "HSE06-D3 against r²SCAN+rVV10": {"on_each_member's_sign": {"agree": 4, "disagree": 0}, "on_each_pair's_order": {"agree": 6, "disagree": 0}, "mean_difference": 0.035, "mean_absolute_difference_as_percent_of_the_mean_size": 4.0, "mean_absolute_difference_in_changes_between_members_as_percent_of_their_mean_size": 9.1}, "ωB97M-V against r²SCAN+rVV10": {"on_each_member's_sign": {"agree": 4, "disagree": 0}, "on_each_pair's_order": {"agree": 6, "disagree": 0}, "mean_difference": 0.06, "mean_absolute_difference_as_percent_of_the_mean_size": 5.8, "mean_absolute_difference_in_changes_between_members_as_percent_of_their_mean_size": 10.6}}}]}